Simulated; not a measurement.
{"property": "nucleation of a metal on a surface: a small cluster, flat against heaped", "metal": "Ir", "atoms": 5, "substrate": "bare monoclinic ZrO₂(-111)", "series": ["Ir clusters on bare monoclinic ZrO₂(-111), by the number of atoms", "Clusters of 5 atoms on bare monoclinic ZrO₂(-111), by the metal", "Clusters of 5 Ir atoms, by the substrate"], "slab": "The slab was cut from the bulk crystal, with 3 trilayers, of which the lowest is held. Its back is bare and relaxed. Its cell has 108 atoms.", "method": "Plane-wave PAW DFT, with a dipole correction, a 2×2 k-mesh and 0.03 eV of Gaussian smearing, from which the energies are extrapolated to none. r²SCAN+rVV10 (cutoff 570 eV) chose the structures. PBEsol (510 eV) and rev-vdW-DF2 (510 eV) relaxed those again wherever they give a value, with no wider search. All are on r²SCAN+rVV10's lattice. In the DFT code each final energy had a search for lower electronic states with collinear spins, which doesn't try every magnetic order. There is no spin–orbit, zero-point or thermal term, and no vibrations were calculated. The free atom is in each method's lowest state, which needn't be the real atom's.", "search": "The learned potentials PET-MAD-S v1.6.0 and PET-OMat-S v1.0.0 (with D3) and a third one relaxed 530 random, grown and altered starts, and any that split or came within 4.3 Å of its periodic image was dropped. r²SCAN+rVV10 at 450 eV on a 1×1 k-mesh shifted off Γ began to relax 26 of their low structures, and went on with 6, of which 2 had the full settings. A potential also chose some of the relaxations' steps, but every structure here ends on DFT's own forces (at most 0.06 eV/Å, or 0.08 in the other relaxed methods).", "definitions": "A cluster is heaped if an atom sits on top of others, or stands over 1.2 Å above one and clearly further from the slab, so an upright one counts. Any other is called flat, and can be tilted, puckered or even three-dimensional. Either may be a saddle. One under which a bond of the slab has parted counts apart, as reacted. Reactions, alloying and defects weren't searched for. But for their difference, the energies are of the lower of flat and heaped, and a positive binding is a gain.", "known_errors": "This method missed our own marks against measurements. In r²SCAN+rVV10, dimers' binding on metals had a median error of 47% (0.09 eV; always guessing the measured median gives 34%), too strong in 6 of 14, with the right sign in 10 of 11 changes over 0.1 eV. Lone atoms' binding, nearly all on metals, had a median error of 26% (0.53 eV; always guessing the measured median gives 15%), too strong in 21 of 26, with the right sign in 48 of 62 changes over 0.1 eV. Whether the flat cluster of six is the lower gave the observed wetting in 50 of 59 pairs, and wrongly said 'wets' in 9 and 'does not wet' in 0, while guessing that metals alone are wetted gets 50. No nitride, silica or passivated face was among these. A search of twice the effort from another seed, on 25 random pairs of this sort, ended over 0.1 eV lower for 8 of 129 structures and as much higher for 1 (by at most 1.2 eV, or 11% of that one's binding against free atoms). It found 6 forms that the first hadn't, and missed 3. With a denser mesh (and a metal one layer thicker) or a wider sheet, the binding per atom of 12 clusters of four against free atoms moved by at most 0.09 eV (2%). Heaped less flat moved by at most 0.11 eV (10% of its mean size), but for one case whose new search missed the lowest heap, by 2.0 eV.", "doubts": ["Some of these results are doubtful; see the notes after them."], "note": "Its flat form's atoms differ in height by 0.9 Å, so that form isn't a level layer.", "energies_eV": {"heaped less flat, for the whole cluster (positive if flat is lower)": {"r²SCAN+rVV10": -0.54, "PBEsol": -0.88, "rev-vdW-DF2": -0.7}, "binding per atom, against lone adatoms": {"r²SCAN+rVV10": 1.98, "PBEsol": 2.03, "rev-vdW-DF2": 2.03}, "binding of the last atom, against a lone adatom": {"r²SCAN+rVV10": 2.62, "PBEsol": 2.53, "rev-vdW-DF2": 2.59}, "energy per atom over the bulk metal": {"r²SCAN+rVV10": 2.49, "PBEsol": 2.55, "rev-vdW-DF2": 2.41}, "binding per atom, against free atoms": {"r²SCAN+rVV10": 5.09, "PBEsol": 5.83, "rev-vdW-DF2": 5.3}, "binding against two clusters, of 3 and 2 atoms": {"r²SCAN+rVV10": 2.88, "PBEsol": 3.07, "rev-vdW-DF2": 2.88}}, "agreement_on_the_sign": {"heaped less flat, for the whole cluster (positive if flat is lower)": "all 3 methods agree", "binding per atom, against lone adatoms": "all 3 methods agree"}, "structures_in_r²SCAN+rVV10": {"surface_cell_ang": [[11.97, 0.0], [-4.98, 11.11]], "flat": {"shape": "planar", "raised_atoms": 0, "distances_between_neighbours_ang": [2.36, 2.36, 2.38, 2.38, 2.4, 2.56, 3.31], "each_atom's_nearest_in_the_slab_ang": ["Zr 3.02, O 3.04, O 3.46", "O 1.96", "Zr 2.87, O 3.12, Zr 3.25", "O 1.94", "O 1.97"], "heights_over_the_clean_slab's_highest_atom_but_H_ang": [1.95, 1.11, 1.3, 1.0, 1.26], "largest_move_of_a_slab_atom_but_H_ang": 0.69, "bader_charge_e": -0.13, "atoms'_Hirshfeld_moments_muB": [1.4, 0.9, 1.0, 0.6, 0.9], "moment_of_the_cell_muB": 5.0, "highest_filled_and_lowest_empty_level_on_the_mesh_from_the_vacuum_eV": [-4.98, -4.34], "binding_within_the_cluster_lifted_off_and_frozen_eV": 17.38, "binding_of_that_frozen_cluster_to_the_slab_eV": 7.53, "distance_to_its_periodic_image_ang": 8.7, "atoms_from_its_middle_ang": ["Ir 1.67 1.15 0.62", "Ir 1.00 -0.97 -0.21", "Ir -1.36 0.01 -0.03", "Ir -0.95 -2.34 -0.32", "Ir -0.36 2.14 -0.06"], "nearest_slab_atoms_ang": ["O -1.87 -3.78 -1.24", "O 2.13 -1.30 -1.77", "O -1.19 3.51 -1.20", "Zr -0.38 -0.71 -2.62", "Zr -0.03 2.69 -2.86", "O 1.85 2.81 -1.92", "Zr 2.95 0.88 -2.10", "O -2.29 -1.35 -2.90", "O -1.44 1.15 -2.93", "O 0.30 -2.70 -3.25", "Zr -3.37 0.52 -2.53", "Zr -3.49 -2.89 -2.31"]}, "heaped": {"shape": "three-dimensional", "raised_atoms": 1, "distances_between_neighbours_ang": [2.45, 2.46, 2.48, 2.49, 2.51, 2.54, 2.57, 2.57], "each_atom's_nearest_in_the_slab_ang": ["O 2.11", "O 2.11, O 2.26", "O 1.99", "O 2.18", "Zr 4.23"], "heights_over_the_clean_slab's_highest_atom_but_H_ang": [0.99, 0.64, 1.18, 1.2, 2.72], "largest_move_of_a_slab_atom_but_H_ang": 0.72, "bader_charge_e": 0.01, "atoms'_Hirshfeld_moments_muB": [0.7, 0.4, 0.9, 0.8, 0.0], "moment_of_the_cell_muB": 3.0, "highest_filled_and_lowest_empty_level_on_the_mesh_from_the_vacuum_eV": [-4.62, -3.84], "binding_within_the_cluster_lifted_off_and_frozen_eV": 17.29, "binding_of_that_frozen_cluster_to_the_slab_eV": 8.16, "distance_to_its_periodic_image_ang": 8.3, "atoms_from_its_middle_ang": ["Ir 1.84 -0.08 -0.35", "Ir -0.06 1.62 -0.71", "Ir -0.02 -1.75 -0.17", "Ir -1.84 -0.11 -0.15", "Ir 0.08 0.31 1.37"], "nearest_slab_atoms_ang": ["O -0.51 -3.33 -1.28", "O 3.15 -0.79 -1.83", "O -0.07 3.65 -1.29", "O -3.34 -0.63 -1.63", "O -0.23 1.61 -2.96", "Zr 0.87 -0.31 -2.74", "Zr -2.20 1.02 -2.56", "Zr 1.23 3.14 -2.88", "O -1.08 -0.90 -2.96", "Zr -2.19 -2.46 -2.26", "Zr 4.10 1.19 -2.17", "O -2.77 3.08 -1.93"]}}, "lone_adatom": {"binding_against_the_free_atom_eV": {"r²SCAN+rVV10": 3.11, "PBEsol": 3.8, "rev-vdW-DF2": 3.27}, "in_r²SCAN+rVV10": {"each_atom's_nearest_in_the_slab_ang": ["O 2.07, O 2.21, O 2.25"], "heights_over_the_clean_slab's_highest_atom_but_H_ang": [0.27], "largest_move_of_a_slab_atom_but_H_ang": 0.85, "bader_charge_e": 0.01, "atoms'_Hirshfeld_moments_muB": [0.9], "moment_of_the_cell_muB": 1.0, "highest_filled_and_lowest_empty_level_on_the_mesh_from_the_vacuum_eV": [-4.93, -3.0]}}, "free_atom's_unpaired_electrons": {"r²SCAN+rVV10": 3.0, "PBEsol": 3.0, "rev-vdW-DF2": 3.0, "HSE06+D3(BJ)": 3.0}, "bulk_metal_cohesive_energy_eV": {"r²SCAN+rVV10": 7.58, "PBEsol": 8.38, "rev-vdW-DF2": 7.71}, "clean_slab_in_r²SCAN+rVV10": {"band_edges_from_the_vacuum_on_a_2x2_mesh_through_Gamma_eV": [-6.85, -2.73]}, "other_runs": "Those of the lone adatom, the clean slab and the other references are in this pair's record of two atoms, and each smaller cluster's in its own.", "notes_on_the_results": {"doubts": ["With 1, 2 and 3 Ir a reacted structure lies lower in r²SCAN+rVV10, so the intact ones that the energies use are only metastable."]}, "run_times": ["relaxations with a learned potential, and not DFT, 5 runs (113 atoms): 1 to 22 s each on one shared H100.", "search for a cluster's structures on the learned potential PET-MAD-S v1.6.0 (113 atoms): 710 s on 8 vCPUs (AMD EPYC).", "search for a cluster's structures on the learned potential PET-OMat-S v1.0.0 (113 atoms): 746 s on 8 vCPUs (AMD EPYC).", "r²SCAN+rVV10 points of a first look at a cluster, in the DFT code, 12 runs (113 atoms): 225 to 964 s each on 8 vCPUs (AMD EPYC, AMD EPYC 9755, Intel Xeon).", "r²SCAN+rVV10 points of a first look at a cluster (first steps chosen on PET-OMat-S v1.0.0, corrected to them), in the DFT code, 7 runs (113 atoms): 291 to 408 s each on 8 vCPUs (AMD EPYC, AMD EPYC 9755).", "r²SCAN+rVV10 points of a first look at a cluster (first steps chosen on PET-MAD-S v1.6.0, corrected to them), in the DFT code, 7 runs (113 atoms): 338 to 942 s each on 8 vCPUs (AMD EPYC, AMD EPYC 9755, Intel Xeon).", "r²SCAN+rVV10 points that relax a cluster (first steps chosen on PET-OMat-S v1.0.0, corrected to them), in the DFT code, 3 runs (113 atoms): 139 to 601 s each on 8 vCPUs (AMD EPYC).", "r²SCAN+rVV10 points that relax a cluster, in the DFT code, 2 runs (113 atoms): 175 to 203 s each on 8 vCPUs (AMD EPYC).", "r²SCAN+rVV10 points that relax a cluster (first steps chosen on PET-MAD-S v1.6.0, corrected to them), in the DFT code (113 atoms): 319 s on 8 vCPUs (AMD EPYC).", "r²SCAN+rVV10 points that relax a cluster, with the search for lower states (first steps chosen on PET-OMat-S v1.0.0, corrected to them), in the DFT code (113 atoms): 1,744 s on 16 vCPUs (Intel Xeon 6975P-C).", "r²SCAN+rVV10 points that relax a cluster, with the search for lower states, in the DFT code (113 atoms): 1,622 s on 16 vCPUs (Intel Xeon 6975P-C).", "PBEsol points that relax a cluster, with the search for lower states (first steps chosen on PET-OMat-S v1.0.0, corrected to them), in the DFT code (113 atoms): 590 s on 16 vCPUs (AMD EPYC).", "rev-vdW-DF2 points that relax a cluster, with the search for lower states (first steps chosen on PET-OMat-S v1.0.0, corrected to them), in the DFT code (113 atoms): 865 s on 16 vCPUs (AMD EPYC).", "r²SCAN+rVV10 single points of a cluster lifted off its slab, with the search for lower states, in the DFT code, 2 runs (5 atoms): 390 to 1,330 s each on 8 vCPUs (AMD EPYC).", "PBEsol points that relax a cluster, with the search for lower states, in the DFT code (113 atoms): 1,531 s on 16 vCPUs (Intel Xeon).", "rev-vdW-DF2 points that relax a cluster, with the search for lower states, in the DFT code (113 atoms): 892 s on 16 vCPUs (Intel Xeon)."]}